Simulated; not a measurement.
{"material": "amorphous Si₅₇Ta₃₃Al₁₀ oxynitride with 17% N", "family": "silicate, aluminate and oxynitride glasses", "design": {"Al": 10, "Mg": 0, "Sr": 0, "La": 0, "Y": 0, "Sc": 0, "Ta": 33, "Ti": 0, "nitrogen": 17}, "nominal_atomic_percent": {"Si": 19.33, "Ta": 11.19, "Al": 3.39, "O": 54.86, "N": 11.24}, "method": "One small cell of this glass, which a learned potential quenched from the melt. r²SCAN in the DFT code relaxed the atoms without spin, in a cell whose volume the potential had set, and HSE06 was run on the result. A gap lies between a cell's highest filled and lowest empty levels at Γ, so tail and defect states count. The formation energy is from the elements' crystals and O₂ and N₂ molecules, with no correction. The quench is many orders of magnitude faster than any real melt's, and the glass has no hydrogen or pores, so a deposited film may be denser or lighter. This composition may crystallise, unmix or lose nitrogen when it is really melted.", "check_against_measurements": "None of these values has been checked against measurements.", "atoms_in_the_cell": {"Al": 2, "N": 9, "O": 44, "Si": 16, "Ta": 9}, "shows_crystalline_order": false, "formation_energy_ev_per_atom": -2.539, "r2scan_gap_ev": 2.706, "hse06_gap_ev": 3.634, "relaxation": {"converged": true, "steps": 8, "energy_change_ev": -0.272, "largest_force_left_ev_per_angstrom": 0.038}, "structure_from_the_learned_potential": {"cubic_cell_side_angstrom": 10.609, "positions_angstrom": {"Al": [[7.551, 8.523, 4.602], [6.976, 6.077, 9.979]], "N": [[8.572, 5.2, 9.417], [6.266, 1.328, 1.795], [10.192, 0.694, 7.111], [1.12, 1.123, 9.832], [9.764, 5.168, 1.557], [0.301, 5.692, 7.667], [2.681, 5.407, 10.014], [0.355, 0.308, 3.803], [2.365, 5.524, 6.054]], "O": [[3.998, 4.532, 4.256], [4.255, 2.99, 9.983], [7.839, 1.643, 5.29], [7.12, 9.364, 3.134], [7.964, 6.071, 6.997], [5.504, 5.222, 10.238], [2.563, 7.79, 7.998], [0.813, 7.005, 0.462], [0.584, 2.79, 2.414], [2.565, 9.443, 10.014], [7.742, 3.446, 0.722], [10.118, 3.197, 10.384], [9.466, 3.975, 6.809], [5.26, 6.137, 5.951], [3.259, 7.114, 1.5], [4.6, 9.444, 8.233], [8.936, 1.48, 1.985], [5.292, 2.311, 4.614], [7.233, 9.391, 0.386], [9.45, 8.474, 10.135], [4.515, 9.117, 2.489], [7.413, 3.257, 3.29], [3.631, 7.152, 4.162], [0.668, 10.332, 1.241], [4.935, 0.042, 0.151], [4.25, 3.016, 2.233], [1.804, 5.06, 2.001], [6.913, 4.192, 5.59], [7.664, 9.744, 8.426], [8.925, 9.486, 5.16], [6.436, 7.275, 8.821], [1.95, 8.829, 3.039], [0.301, 4.826, 4.148], [0.162, 2.452, 5.031], [3.91, 4.813, 8.02], [2.618, 2.175, 4.083], [1.555, 3.015, 7.158], [2.354, 10.455, 7.55], [9.989, 8.457, 2.474], [2.853, 0.95, 1.239], [7.772, 6.778, 0.8], [7.455, 6.769, 4.569], [6.395, 8.837, 5.918], [9.014, 0.511, 10.088]], "Si": [[3.359, 8.025, 2.83], [1.034, 1.886, 3.773], [6.889, 5.811, 5.747], [6.851, 2.833, 4.752], [7.564, 2.387, 1.951], [0.39, 4.497, 2.542], [2.15, 6.139, 0.824], [9.032, 4.347, 0.21], [0.557, 9.582, 2.765], [8.367, 9.642, 9.888], [1.974, 0.064, 0.231], [3.007, 9.271, 8.45], [9.187, 5.27, 7.812], [4.172, 4.615, 9.613], [3.816, 5.857, 5.159], [4.028, 2.999, 3.823]], "Ta": [[9.583, 7.221, 1.047], [2.226, 5.933, 8.016], [6.064, 9.972, 1.73], [4.524, 1.784, 0.797], [6.252, 8.725, 7.742], [0.622, 4.337, 6.033], [9.494, 0.634, 5.352], [1.157, 1.291, 7.872], [10.186, 1.492, 0.51]]}}, "structure_relaxed_by_dft": {"cubic_cell_side_angstrom": 10.609, "positions_angstrom": {"Al": [[7.544, 8.514, 4.621], [6.979, 6.079, 9.926]], "N": [[8.564, 5.166, 9.406], [6.258, 1.296, 1.799], [10.189, 0.669, 7.115], [1.12, 1.159, 9.834], [9.768, 5.15, 1.526], [0.296, 5.659, 7.696], [2.717, 5.463, 9.986], [0.36, 0.295, 3.818], [2.366, 5.532, 6.067]], "O": [[4.017, 4.527, 4.243], [4.218, 2.976, 9.952], [7.851, 1.651, 5.309], [7.08, 9.336, 3.142], [7.98, 6.064, 6.996], [5.529, 5.189, 10.153], [2.565, 7.831, 7.981], [0.833, 7.032, 0.522], [0.601, 2.764, 2.382], [2.562, 9.453, 10.023], [7.678, 3.455, 0.744], [10.062, 3.159, 10.386], [9.485, 3.979, 6.75], [5.273, 6.137, 5.942], [3.291, 7.096, 1.52], [4.593, 9.499, 8.253], [8.928, 1.524, 2.013], [5.299, 2.292, 4.639], [7.21, 9.375, 0.349], [9.49, 8.484, 10.133], [4.474, 9.153, 2.506], [7.403, 3.263, 3.312], [3.634, 7.144, 4.18], [0.664, 10.324, 1.247], [4.891, 0.055, 0.162], [4.243, 2.956, 2.254], [1.823, 5.03, 1.95], [6.907, 4.192, 5.605], [7.747, 9.795, 8.425], [8.906, 9.544, 5.143], [6.456, 7.311, 8.778], [1.927, 8.782, 3.035], [0.338, 4.82, 4.105], [0.124, 2.451, 4.99], [3.859, 4.78, 7.982], [2.603, 2.202, 4.129], [1.539, 2.962, 7.104], [2.36, 10.487, 7.558], [9.957, 8.459, 2.493], [2.829, 0.967, 1.263], [7.788, 6.782, 0.757], [7.481, 6.765, 4.57], [6.45, 8.781, 6.006], [9.015, 0.514, 10.165]], "Si": [[3.366, 8.019, 2.846], [1.04, 1.879, 3.767], [6.906, 5.811, 5.743], [6.85, 2.832, 4.772], [7.531, 2.39, 1.978], [0.412, 4.487, 2.505], [2.181, 6.146, 0.814], [8.977, 4.331, 0.221], [0.556, 9.564, 2.777], [8.398, 9.645, 9.909], [1.961, 0.085, 0.229], [3.007, 9.296, 8.459], [9.188, 5.239, 7.794], [4.163, 4.61, 9.563], [3.831, 5.839, 5.169], [4.037, 2.981, 3.85]], "Ta": [[9.597, 7.222, 1.046], [2.2, 5.966, 8.017], [6.059, 9.957, 1.722], [4.516, 1.79, 0.77], [6.272, 8.82, 7.809], [0.648, 4.326, 5.989], [9.506, 0.665, 5.353], [1.144, 1.283, 7.871], [10.196, 1.509, 0.565]]}}, "run_times": ["a learned potential's quench at 7 K/ps in LAMMPS, 4 melts to a run, 4 runs (398 to 401 atoms): 3,116 to 3,904 s each on 4 vCPUs (AMD EPYC).", "a learned potential's quench of 6 small cells in LAMMPS (80 atoms): 336 s on 4 vCPUs (AMD EPYC).", "r²SCAN relaxation, 6 runs (80 to 82 atoms): 40 to 164 s each on 16 vCPUs (Intel Xeon).", "r²SCAN single point, 6 runs (80 to 82 atoms): 12 to 18 s each on 16 vCPUs (Intel Xeon).", "HSE06 single point, 6 runs (80 to 82 atoms): 20 to 60 s each on 16 vCPUs (Intel Xeon)."]}